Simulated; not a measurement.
{"material": "P6₃mc ZnO(10-10) on I-42d SiO₂(110)", "family": "junctions of semiconductors and insulators", "design": {"substrate": "SiO2 I-42d", "film": "ZnO", "fit": 1}, "method": "One abrupt interface between two stoichiometric slabs in vacuum, at 0 K, with the film strained to the substrate. Indices are on the axes of each space group's standard setting. Each crystal was relaxed beforehand in r²SCAN+rVV10 in VASP. The learned potential PET-MAD ranked its faces and endings, and with D3 chose the arrangement, and but for magnetic metals and some other magnets set the film's thinning and inner displacements and each slab's far face, which DFT holds as they are. r²SCAN+rVV10 in our DFT code (PAW, 480 eV, dipole correction) relaxed up to 6 Å on each side of the interface, and the same atoms of each slab alone, for up to three pairs of endings. The values are those of the pair with the highest work of separation less the cost of its two cuts, which is the potential's less what the bare slabs gain in DFT. That pair's bare substrate is then looked up in a table, made once beforehand, of the slabs that this library's calculations relaxed for the same cut of that face. The lowest in the same cell and on the same k-mesh is taken, unless one on another mesh, or in a smaller cell that tiles this one, is clearly lower. Any with more paired anions is passed over. The table's slab is run as it stands, in this cell and on this k-mesh, and here it's 1.02 J/m² lower than the search's own. So the work of separation, the substrate's bare levels and the dipole are that slab's. The bare film is the search's own, and may not be its lowest. The field that carries the joined cell's band edges to the interface is still fitted with the search's own slab. Band edges are those of the unstrained bulk crystals in HSE06, plus any spin–orbit shift, lined up by the atoms' potentials in each slab's middle, and followed to the interface along any field there. The spin–orbit shifts of ZnO are from r²SCAN in VASP.", "check_against_measurements": {"summary": "The valence offsets were compared with published measurements on 103 pairs, whatever face was measured, and the conduction offsets on 40, many of them derived from measured gaps. They were 0.91 and 0.93 eV off (root mean square). Half of the valence offsets were within 0.38 eV, but 19 missed by over 1 eV, and the worst by 3.9 eV. Sorted afterwards, those with a face that is said to be made neutral by a partly filled plane, or with a warning of a field, did no better than predicting no change, and those with a gap of over 6 eV were about 1.2 eV off. The work and the dipole are unchecked. About a fifth of the library was added after this comparison: most of its magnets, ordered alloys and semimetals, every crystal of over 24 atoms, and those with Pr, Nd or a noble gas.", "properties": {"valence offset": {"bar": "missed, with a mean error in a change of 0.92 eV, against a bar of 0.35 and 1.76 for predicting no change", "least_change_taken_as_resolved": "0.95 eV"}, "conduction offset": {"bar": "missed, with a mean error in a change of 0.70 eV, against a bar of 0.35 and 1.42 for predicting no change", "least_change_taken_as_resolved": "0.95 eV"}}}, "known_limit": "Our DFT code often warns that a k-mesh, which is shifted off Γ, lacks the crystal's symmetry. For 107 bulk crystals with that warning, the HSE06 gaps were within 0.1 eV of VASP's. Its effect on the slabs is untested.", "warnings": ["Nothing tests how far the two crystals would react in time, or whether this interface could be grown. Other faces, endings or oxygen contents can give very different values."], "caution": "Some of these results are doubtful; see the notes after them.", "substrate": {"formula": "SiO2", "space_group": "I-42d", "lattice_lengths_A": [4.886, 4.886, 7.298], "face": "(110)", "cells_in_the_ending": 1, "outer_planes_before_relaxing": "O, Si at 0.5 Å, O at 1.0 Å, O at 1.7 Å", "on_the_relaxed_bare_face": "each element's outermost atom lies at a depth of 0.0 Å for O and 1.1 Å for Si", "hse06_gap_eV": 7.83, "r2scan_rvv10_gap_without_spin_orbit_coupling_eV": 6.53, "spin_orbit_coupling_included": false, "bare_ionisation_energy_eV": 9.79, "bare_electron_affinity_eV": 1.96}, "film": {"formula": "ZnO", "space_group": "P6_3mc", "lattice_lengths_A": [3.232, 3.232, 5.202], "face": "(10-10)", "cells_in_the_ending": 1, "outer_planes_before_relaxing": "ZnO, ZnO at 0.9 Å, ZnO at 2.8 Å", "on_the_relaxed_bare_face": "each element's outermost atom lies at a depth of 0.0 Å for O and 0.3 Å for Zn", "note": "The lattice lengths are the unstrained crystal's, and the bare levels the strained film's.", "hse06_gap_eV": 2.52, "r2scan_rvv10_gap_without_spin_orbit_coupling_eV": 1.19, "spin_orbit_coupling_included": true, "bare_ionisation_energy_eV": 6.94, "bare_electron_affinity_eV": 4.41}, "fit": "3 cells of ZnO(10-10) on 2 of SiO₂(110), with [0001] along [1-11], in 50.4 Å² and 162 atoms; the film is strained by +4.5% and −4.4% in the plane and −0.4% along its normal", "values": {"valence_offset_eV": 2.57, "conduction_offset_eV": -2.73, "work_of_separation_J_per_m2": 0.9, "shortest_distance_across_A": 1.64, "interface_dipole_eV": -0.28, "alignment": "straddling (type I), with the lower conduction edge in ZnO and the higher valence edge in ZnO"}, "standard_errors": {}, "definitions": {"valence_offset_eV": "The film's valence edge less the substrate's.", "conduction_offset_eV": "The film's conduction edge less the substrate's.", "work_of_separation_J_per_m2": "The energy to part the interface into two relaxed slabs, with the film still strained.", "shortest_distance_across_A": "The shortest distance between an atom of the substrate and one of the film.", "interface_dipole_eV": "How far joining raises the film's levels against the substrate's, from where a common vacuum level puts them."}, "search": ["the learned potential PET-MAD, with D3's dispersion, relaxed 32 placings, and has a work of separation of 1.82 J/m² for this one, against its own bare slabs", "SiO₂ ends, before relaxing and in one cell of its face, in O, Si at 0.5 Å, O at 1.0 Å, O at 1.7 Å", "ZnO ends, before relaxing and in one cell of its face, in ZnO, ZnO at 0.9 Å, ZnO at 2.8 Å"], "other_endings": [], "bonding": "shortest distance across 1.64 Å (O–Si, the film's atom first); contacts within 1.17 times their covalent radii and 0.7 Å of both atoms' shortest: O–Si 4.0 per nm² at 1.64–1.67 Å, Zn–O 5.9 per nm² at 1.91–2.08 Å", "structure": {"cell_A": [[5.025, 0.0, 0.0], [-0.55, 10.035, 0.0], [0.0, 0.0, 53.76]], "symbols": "O Si O O Si O O Si O O Si O O Si O O Si O O Si O O Si O O Si O O Si O O Si O O Si O O Si O O Si O O Si O O Si O O Si O O Si O O Si O O Si O O Si O O Si O Zn O Zn O Zn O Zn O Zn O Zn O Zn O Zn O Zn O Zn O Zn O Zn O Zn O Zn O Zn O Zn O Zn O Zn O Zn O Zn O Zn O Zn O Zn O Zn O Zn O Zn O Zn O Zn O Zn O Zn O Zn O Zn O Zn O Zn O Zn O Zn O Zn O Zn O Zn O Zn O Zn O Zn O Zn O Zn O Zn O Zn O Zn O Zn O", "substrate_atoms": 66, "positions_from_the_learned_potential_A": [[0.73, 2.08, 7.06], [1.91, 2.48, 7.92], [2.5, 3.94, 8.19], [2.73, 1.49, 8.88], [1.98, 10.01, 9.4], [0.75, 4.74, 9.94], [3.26, 4.74, 10.63], [-0.54, 10.03, 11.16], [0.19, 1.53, 11.65], [0.05, 4.03, 12.4], [-0.14, 2.51, 12.89], [3.38, 2.24, 13.38], [0.86, 2.24, 14.12], [2.38, 2.51, 14.62], [2.56, 4.03, 15.11], [2.7, 1.53, 15.85], [2.51, 0.0, 16.34], [0.73, 4.75, 16.83], [3.24, 4.75, 17.58], [0.0, -0.0, 18.07], [0.19, 1.53, 18.56], [0.05, 4.03, 19.31], [-0.14, 2.51, 19.8], [3.39, 2.28, 20.36], [0.87, 2.2, 21.03], [2.37, 2.03, 21.58], [2.6, 3.08, 22.8], [2.57, 0.54, 22.17], [2.65, 9.52, 23.2], [1.68, 4.95, 24.53], [4.18, 5.0, 23.58], [0.73, 0.1, 24.84], [1.15, 1.61, 25.13], [0.45, 7.1, 7.06], [1.63, 7.49, 7.92], [2.22, 8.96, 8.19], [2.46, 6.5, 8.88], [2.25, 4.99, 9.4], [0.48, 9.76, 9.94], [2.99, 9.75, 10.63], [-0.26, 5.02, 11.16], [-0.09, 6.55, 11.65], [-0.22, 9.05, 12.4], [-0.41, 7.53, 12.89], [3.1, 7.26, 13.38], [0.59, 7.26, 14.12], [2.1, 7.53, 14.62], [2.29, 9.05, 15.11], [2.43, 6.54, 15.85], [2.24, 5.02, 16.34], [0.45, 9.76, 16.83], [2.96, 9.76, 17.58], [-0.27, 5.02, 18.07], [-0.09, 6.54, 18.56], [-0.22, 9.05, 19.31], [-0.41, 7.53, 19.8], [3.07, 7.22, 20.18], [0.57, 7.32, 21.06], [2.1, 7.04, 21.45], [2.64, 8.04, 22.6], [2.15, 5.52, 21.99], [2.66, 4.63, 23.22], [1.68, 9.41, 24.54], [4.15, 9.96, 23.61], [0.12, 5.57, 24.76], [0.17, 7.13, 24.96], [0.53, 2.2, 46.41], [2.37, 2.16, 46.7], [2.98, 0.52, 45.94], [4.95, 0.49, 45.83], [0.48, 0.52, 43.9], [2.45, 0.49, 43.96], [2.87, 2.19, 43.09], [4.86, 2.16, 43.07], [0.38, 2.2, 41.18], [2.36, 2.17, 41.18], [2.98, 0.52, 40.28], [4.96, 0.49, 40.29], [0.47, 0.52, 38.39], [2.45, 0.49, 38.39], [2.89, 2.2, 37.5], [4.87, 2.17, 37.5], [0.38, 2.2, 35.61], [2.36, 2.17, 35.6], [2.98, 0.52, 34.71], [4.96, 0.49, 34.71], [0.47, 0.52, 32.82], [2.45, 0.49, 32.81], [2.89, 2.2, 31.92], [4.87, 2.17, 31.93], [0.34, 2.24, 30.06], [2.31, 2.16, 30.05], [2.76, 3.84, 29.16], [4.72, 3.92, 29.29], [0.36, 0.64, 27.55], [2.25, 0.21, 27.45], [2.54, 2.03, 26.37], [4.24, 2.05, 27.11], [0.17, 8.89, 46.41], [2.0, 8.85, 46.7], [2.61, 7.21, 45.94], [4.58, 7.18, 45.83], [0.11, 7.21, 43.9], [2.08, 7.18, 43.96], [2.51, 8.88, 43.09], [4.49, 8.85, 43.07], [0.01, 8.89, 41.18], [1.99, 8.86, 41.18], [2.62, 7.21, 40.28], [4.6, 7.18, 40.29], [0.1, 7.21, 38.39], [2.08, 7.18, 38.39], [2.53, 8.89, 37.5], [4.51, 8.86, 37.5], [0.01, 8.89, 35.61], [1.99, 8.86, 35.6], [2.62, 7.21, 34.71], [4.6, 7.18, 34.71], [0.1, 7.21, 32.82], [2.08, 7.18, 32.81], [2.53, 8.89, 31.92], [4.51, 8.86, 31.93], [0.04, 8.78, 30.04], [2.01, 8.76, 30.04], [2.96, 0.51, 29.22], [4.91, 0.44, 29.41], [0.15, 7.39, 26.91], [2.19, 7.16, 27.1], [2.55, 8.92, 26.35], [4.48, 9.34, 26.11], [0.35, 5.55, 46.41], [2.18, 5.51, 46.7], [2.79, 3.87, 45.94], [4.76, 3.83, 45.83], [0.3, 3.87, 43.9], [2.26, 3.84, 43.96], [2.69, 5.54, 43.09], [4.68, 5.51, 43.07], [0.2, 5.54, 41.18], [2.18, 5.51, 41.18], [2.8, 3.87, 40.28], [4.78, 3.84, 40.29], [0.29, 3.87, 38.39], [2.27, 3.84, 38.39], [2.71, 5.54, 37.5], [4.69, 5.51, 37.5], [0.2, 5.54, 35.61], [2.18, 5.51, 35.6], [2.8, 3.87, 34.71], [4.78, 3.84, 34.71], [0.29, 3.87, 32.82], [2.27, 3.84, 32.81], [2.71, 5.54, 31.92], [4.69, 5.51, 31.93], [0.21, 5.64, 29.99], [2.19, 5.57, 30.0], [2.66, 7.21, 29.04], [-0.36, 7.22, 28.83], [0.14, 3.63, 27.37], [2.05, 3.8, 27.32], [2.62, 5.4, 26.46], [4.54, 5.04, 26.18]], "relaxed_positions_A": [[0.73, 2.08, 7.06], [1.91, 2.48, 7.92], [2.5, 3.94, 8.19], [2.73, 1.49, 8.88], [1.98, 10.01, 9.4], [0.75, 4.74, 9.94], [3.26, 4.74, 10.63], [-0.54, 10.03, 11.16], [0.19, 1.53, 11.65], [0.05, 4.03, 12.4], [-0.14, 2.51, 12.89], [3.38, 2.24, 13.38], [0.86, 2.24, 14.12], [2.38, 2.51, 14.62], [2.56, 4.03, 15.11], [2.7, 1.53, 15.85], [2.51, 0.0, 16.34], [0.73, 4.75, 16.83], [3.24, 4.75, 17.58], [0.0, 0.0, 18.07], [0.19, 1.53, 18.56], [0.05, 4.03, 19.31], [-0.14, 2.51, 19.8], [3.38, 2.28, 20.35], [0.87, 2.2, 21.02], [2.37, 2.03, 21.58], [2.6, 3.08, 22.79], [2.57, 0.54, 22.16], [2.66, 9.52, 23.2], [1.68, 4.95, 24.53], [4.19, 4.98, 23.59], [0.74, 0.11, 24.84], [1.2, 1.61, 25.1], [0.45, 7.1, 7.06], [1.63, 7.49, 7.92], [2.22, 8.96, 8.19], [2.46, 6.5, 8.88], [2.25, 4.99, 9.4], [0.48, 9.76, 9.94], [2.99, 9.75, 10.63], [-0.26, 5.02, 11.16], [-0.09, 6.55, 11.65], [-0.22, 9.05, 12.4], [-0.41, 7.53, 12.89], [3.1, 7.26, 13.38], [0.59, 7.26, 14.12], [2.1, 7.53, 14.62], [2.29, 9.05, 15.11], [2.43, 6.54, 15.85], [2.24, 5.02, 16.34], [0.45, 9.76, 16.83], [2.96, 9.76, 17.58], [-0.27, 5.02, 18.07], [-0.09, 6.54, 18.56], [-0.22, 9.05, 19.31], [-0.41, 7.53, 19.8], [3.07, 7.22, 20.18], [0.57, 7.32, 21.06], [2.11, 7.04, 21.45], [2.66, 8.04, 22.58], [2.16, 5.52, 21.99], [2.66, 4.62, 23.22], [1.68, 9.39, 24.53], [4.15, 9.97, 23.61], [0.12, 5.57, 24.76], [0.16, 7.13, 24.93], [0.53, 2.21, 46.42], [2.36, 2.17, 46.71], [2.97, 0.53, 45.95], [4.94, 0.49, 45.84], [0.48, 0.52, 43.91], [2.44, 0.49, 43.97], [2.87, 2.2, 43.09], [4.85, 2.16, 43.07], [0.38, 2.2, 41.19], [2.36, 2.17, 41.18], [2.98, 0.53, 40.29], [4.96, 0.49, 40.3], [0.47, 0.52, 38.4], [2.45, 0.5, 38.39], [2.89, 2.2, 37.5], [4.87, 2.17, 37.51], [0.38, 2.2, 35.61], [2.36, 2.17, 35.61], [2.98, 0.53, 34.72], [4.96, 0.49, 34.72], [0.47, 0.52, 32.83], [2.45, 0.5, 32.82], [2.89, 2.2, 31.93], [4.87, 2.17, 31.93], [0.34, 2.23, 30.07], [2.31, 2.16, 30.06], [2.76, 3.85, 29.17], [4.72, 3.92, 29.29], [0.37, 0.65, 27.56], [2.26, 0.23, 27.45], [2.55, 2.04, 26.37], [4.28, 2.06, 27.04], [0.16, 8.9, 46.42], [2.0, 8.86, 46.71], [2.61, 7.22, 45.95], [4.58, 7.18, 45.84], [0.11, 7.21, 43.91], [2.08, 7.18, 43.97], [2.5, 8.89, 43.09], [4.49, 8.85, 43.07], [0.01, 8.89, 41.19], [1.99, 8.86, 41.18], [2.61, 7.22, 40.29], [4.59, 7.18, 40.3], [0.1, 7.21, 38.4], [2.08, 7.19, 38.39], [2.52, 8.89, 37.5], [4.5, 8.86, 37.51], [0.01, 8.89, 35.61], [1.99, 8.86, 35.61], [2.61, 7.22, 34.72], [4.59, 7.18, 34.72], [0.1, 7.21, 32.83], [2.08, 7.19, 32.82], [2.52, 8.89, 31.93], [4.5, 8.86, 31.93], [0.04, 8.78, 30.04], [2.0, 8.75, 30.05], [2.95, 0.5, 29.24], [4.9, 0.44, 29.41], [0.17, 7.4, 26.9], [2.19, 7.17, 27.09], [2.57, 8.94, 26.35], [4.49, 9.34, 26.11], [0.35, 5.55, 46.42], [2.18, 5.51, 46.71], [2.79, 3.87, 45.95], [4.76, 3.83, 45.84], [0.29, 3.87, 43.91], [2.26, 3.84, 43.97], [2.69, 5.54, 43.09], [4.67, 5.51, 43.07], [0.19, 5.54, 41.19], [2.17, 5.51, 41.18], [2.8, 3.87, 40.29], [4.78, 3.84, 40.3], [0.28, 3.87, 38.4], [2.26, 3.84, 38.39], [2.71, 5.54, 37.5], [4.69, 5.51, 37.51], [0.19, 5.54, 35.61], [2.17, 5.51, 35.61], [2.8, 3.87, 34.72], [4.78, 3.84, 34.72], [0.28, 3.87, 32.83], [2.26, 3.84, 32.82], [2.71, 5.54, 31.93], [4.69, 5.51, 31.93], [0.21, 5.64, 30.01], [2.19, 5.57, 30.01], [2.66, 7.22, 29.04], [-0.36, 7.22, 28.82], [0.15, 3.65, 27.38], [2.07, 3.8, 27.32], [2.63, 5.4, 26.47], [4.55, 5.05, 26.2]], "largest_force_eV_per_A": 0.079}, "notes_on_the_results": {"warnings": ["The joined cell has rearranged, moving an atom of O in SiO₂ by 1.5 Å, and another search could end elsewhere.", "Alone, the slab of SiO₂ has rearranged, moving an atom of O by 2.7 Å. Its bare levels are that slab's, and the work is measured against it.", "The method joins the film to the table's slab again only where under 0.5 J/m² of work is left, so this joined cell is the search's own, and may not be the lowest. A lower one would have a higher work, and could have another line-up and dipole.", "The comparison with measurements had each search's own bare slabs and joined cell, so it doesn't test a work that is found this way."]}, "run_times": ["structure search with the learned potential PET-MAD and D3 (162 atoms): 534 s on 16 vCPUs (AMD EPYC).", "r²SCAN+rVV10 potentials and edges of a bulk crystal in our DFT code, 2 runs (4 to 6 atoms): 4 to 6 s each on 16 vCPUs (AMD EPYC).", "HSE06 band edges of a bulk crystal in our DFT code, 2 runs (4 to 6 atoms): 8 to 13 s each on 16 vCPUs (AMD EPYC, Intel Xeon).", "r²SCAN+rVV10 relaxation of a slab in our DFT code, 3 runs (66 to 162 atoms): 79 to 244 s each on 16 vCPUs (AMD EPYC).", "r²SCAN+rVV10 single point of a slab in our DFT code, 3 runs (66 to 162 atoms): 29 to 81 s each on 16 vCPUs (AMD EPYC, Intel Xeon).", "r²SCAN+rVV10 single point of the table's slab in our DFT code (66 atoms): 19 s on 16 vCPUs (AMD EPYC).", "HSE06 band edges of SiO₂, at listed points and over the zone, in our DFT code (6 atoms): 9 s on 16 vCPUs (AMD EPYC).", "HSE06 band edges of ZnO, at listed points and over the zone, in our DFT code (4 atoms): 9 s on 16 vCPUs (AMD EPYC)."]}